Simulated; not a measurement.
{"material": "amorphous Si₆₃Mg₂₄La₁₃ oxynitride with 38% N", "family": "silicate, aluminate and oxynitride glasses", "design": {"Al": 0, "Mg": 24, "Sr": 0, "La": 13, "Y": 0, "Sc": 0, "Ta": 0, "Ti": 0, "nitrogen": 38}, "nominal_atomic_percent": {"Si": 25.99, "Mg": 9.9, "La": 5.36, "O": 36.43, "N": 22.33}, "method": "One small cell of this glass, which a learned potential quenched from the melt. r²SCAN in the DFT code relaxed the atoms without spin, in a cell whose volume the potential had set, and HSE06 was run on the result. A gap lies between a cell's highest filled and lowest empty levels at Γ, so tail and defect states count. The formation energy is from the elements' crystals and O₂ and N₂ molecules, with no correction. The quench is many orders of magnitude faster than any real melt's, and the glass has no hydrogen or pores, so a deposited film may be denser or lighter. This composition may crystallise, unmix or lose nitrogen when it is really melted.", "check_against_measurements": "None of these values has been checked against measurements.", "atoms_in_the_cell": {"La": 4, "Mg": 8, "N": 18, "O": 29, "Si": 21}, "shows_crystalline_order": false, "formation_energy_ev_per_atom": -2.252, "r2scan_gap_ev": 3.853, "hse06_gap_ev": 4.775, "relaxation": {"converged": true, "steps": 17, "energy_change_ev": -0.19, "largest_force_left_ev_per_angstrom": 0.043}, "structure_from_the_learned_potential": {"cubic_cell_side_angstrom": 10.051, "positions_angstrom": {"La": [[0.695, 1.838, 2.127], [0.19, 3.838, 5.56], [3.942, 9.998, 0.457], [7.372, 1.445, 4.099]], "Mg": [[6.708, 5.414, 8.418], [1.331, 7.755, 2.782], [2.692, 5.451, 6.98], [6.972, 8.229, 9.066], [5.924, 8.362, 3.877], [5.601, 4.909, 3.844], [4.289, 2.763, 1.99], [7.089, 7.549, 6.146]], "N": [[4.519, 1.672, 6.174], [5.81, 4.626, 0.106], [9.613, 1.729, 4.521], [4.903, 9.514, 7.933], [0.48, 6.591, 9.633], [3.86, 8.824, 4.057], [3.308, 1.103, 2.557], [3.828, 2.591, 9.872], [7.716, 6.496, 0.109], [8.661, 7.538, 7.53], [6.864, 1.56, 6.863], [6.557, 2.011, 9.537], [8.757, 4.772, 8.116], [2.371, 6.395, 4.012], [8.381, 3.798, 0.728], [1.145, 9.611, 3.635], [8.417, 1.144, 1.461], [0.966, 3.649, 9.736]], "O": [[2.127, 0.989, 5.373], [2.138, 1.929, 7.767], [8.174, 9.89, 8.349], [3.46, 7.315, 6.444], [1.373, 3.838, 3.353], [2.858, 5.313, 8.887], [0.724, 8.997, 8.535], [3.13, 7.944, 8.911], [7.074, 5.473, 2.53], [6.391, 9.318, 0.525], [6.256, 3.604, 5.138], [7.187, 9.446, 2.948], [2.67, 3.688, 6.011], [5.441, 3.817, 7.726], [2.092, 5.525, 1.474], [9.087, 2.194, 8.55], [3.96, 4.369, 2.974], [1.745, 1.098, 0.147], [5.141, 6.633, 4.622], [6.291, 9.359, 5.605], [5.721, 7.048, 7.813], [9.885, 9.691, 6.215], [7.7, 7.27, 4.335], [6.273, 2.58, 2.196], [8.96, 8.695, 0.862], [1.905, 8.46, 0.98], [0.806, 5.911, 6.903], [8.91, 4.929, 4.293], [9.49, 6.647, 2.304]], "Si": [[2.461, 5.009, 3.033], [2.201, 2.391, 9.349], [0.507, 0.415, 4.952], [9.643, 6.197, 7.921], [2.824, 0.035, 3.725], [5.766, 2.837, 6.442], [5.55, 0.321, 6.663], [3.626, 7.28, 4.715], [7.181, 5.096, 0.898], [9.137, 7.081, 0.723], [1.589, 8.051, 9.521], [5.294, 3.261, 9.363], [7.384, 2.375, 0.995], [4.315, 7.959, 7.734], [8.34, 6.128, 3.444], [9.299, 3.66, 9.282], [7.715, 9.654, 1.433], [1.721, 5.199, 9.978], [9.431, 9.044, 7.622], [7.667, 1.422, 8.355], [2.904, 2.122, 6.345]]}}, "structure_relaxed_by_dft": {"cubic_cell_side_angstrom": 10.051, "positions_angstrom": {"La": [[0.697, 1.726, 2.094], [0.338, 3.796, 5.412], [3.986, 0.026, 0.326], [7.353, 1.363, 4.089]], "Mg": [[6.665, 5.426, 8.452], [1.304, 7.684, 2.803], [2.669, 5.46, 7.013], [7.046, 8.205, 9.071], [5.95, 8.262, 3.875], [5.608, 4.832, 3.833], [4.283, 2.737, 2.01], [7.133, 7.6, 6.176]], "N": [[4.519, 1.687, 6.109], [5.776, 4.654, 0.128], [9.569, 1.682, 4.427], [4.807, 9.556, 7.882], [0.483, 6.608, 9.639], [3.904, 8.716, 4.013], [3.346, 1.023, 2.475], [3.819, 2.614, 9.928], [7.693, 6.518, 0.157], [8.684, 7.56, 7.562], [6.832, 1.558, 6.894], [6.534, 2.02, 9.577], [8.717, 4.795, 8.168], [2.342, 6.323, 4.035], [8.345, 3.796, 0.761], [1.216, 9.589, 3.707], [8.364, 1.12, 1.503], [0.945, 3.674, 9.773]], "O": [[1.94, 1.268, 5.462], [2.215, 2.15, 7.78], [8.178, 9.904, 8.359], [3.462, 7.283, 6.437], [1.427, 3.753, 3.255], [2.845, 5.326, 8.911], [0.743, 9.022, 8.556], [3.121, 7.954, 8.917], [7.057, 5.49, 2.554], [6.395, 9.302, 0.479], [6.296, 3.617, 5.171], [7.176, 9.346, 2.913], [2.803, 3.799, 5.954], [5.422, 3.804, 7.749], [2.093, 5.554, 1.482], [9.058, 2.211, 8.592], [3.977, 4.361, 2.946], [1.734, 1.104, 0.065], [5.135, 6.546, 4.631], [6.282, 9.369, 5.588], [5.73, 7.101, 7.821], [9.886, 9.715, 6.223], [7.722, 7.233, 4.389], [6.261, 2.625, 2.24], [8.978, 8.704, 0.834], [1.895, 8.467, 1.014], [0.787, 5.86, 6.905], [8.935, 4.909, 4.263], [9.481, 6.673, 2.318]], "Si": [[2.481, 4.973, 3.009], [2.199, 2.449, 9.367], [0.543, 0.467, 4.973], [9.639, 6.178, 7.916], [2.89, 9.926, 3.547], [5.759, 2.846, 6.448], [5.524, 0.338, 6.64], [3.626, 7.189, 4.71], [7.16, 5.102, 0.917], [9.136, 7.089, 0.729], [1.59, 8.062, 9.552], [5.275, 3.281, 9.391], [7.366, 2.376, 1.041], [4.286, 7.976, 7.715], [8.34, 6.111, 3.452], [9.278, 3.676, 9.319], [7.694, 9.626, 1.414], [1.707, 5.22, 9.996], [9.457, 9.071, 7.636], [7.644, 1.434, 8.384], [2.927, 2.23, 6.328]]}}, "run_times": ["a learned potential's quench at 7 K/ps in LAMMPS, 4 melts to a run, 4 runs (398 to 402 atoms): 3,712 to 5,702 s each on 4 vCPUs (AMD EPYC, Intel Xeon).", "a learned potential's quench of 6 small cells in LAMMPS (80 atoms): 349 s on 4 vCPUs (AMD EPYC).", "r²SCAN relaxation, 6 runs (78 to 80 atoms): 30 to 137 s each on 16 vCPUs (AMD EPYC, Intel Xeon).", "r²SCAN single point, 6 runs (78 to 80 atoms): 6 to 21 s each on 16 vCPUs (AMD EPYC, Intel Xeon).", "HSE06 single point, 6 runs (78 to 80 atoms): 13 to 31 s each on 16 vCPUs (AMD EPYC, Intel Xeon)."]}